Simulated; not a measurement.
{"subject": "Diffusion of W along the Σ5 (310)[001] symmetric tilt boundary of Mo (bcc)", "series": ["Solutes and the host's own atoms diffusing along the Σ5 (310)[001] symmetric tilt boundary of Mo (bcc), in which the moving element changes", "Diffusion of W along grain boundaries of Mo (bcc), in which the boundary changes", "Diffusion of W along the Σ5 (310)[001] symmetric tilt boundary of metals, in which the host changes"], "method": "Plane-wave PAW r²SCAN, at a cutoff of 450 eV, with no spin–orbit coupling, zero-point energy, tunnelling or entropy. The periodic cell has 130 sites and one defect, 9.3 Å from its images. Its size is fixed, as are the atoms at its second boundary, 13.2 Å away. The perfect crystal's cell has 128 sites, and meshes that are about as dense. A learned potential proposed the defect's forms and the hops between them, some of several atoms at once, within about 4.5 Å of the boundary. An optimiser of ours then relaxed on r²SCAN's forces the forms that might be lowest, and the forms and saddles of the lowest routes, aiming at 0.03 eV/Å, on 5 k-points and with a Gaussian smearing of 0.25 eV. Those runs had no spin. It passed by those of the host's hops that the potential, corrected by the case's DFT results, put about 0.3 eV or more under their route's top. Hops in which atoms pass from site to site in a ring round the cell were left out. Each relaxed hop was traced from end to end, in steps that move no atom by more than about 1 Å, so a short one may have no points but its ends and its top. No frequencies were calculated. Each energy is a single point on 26 k-points, with a search for lower electronic states, extrapolated from a smearing of 0.15 eV. There the program solves a few k-points and interpolates to the rest, and the search's trials take a coarser mesh. The other methods are such single points on r²SCAN's deciding structures, on 26 k-points, scaled to their own volume of Mo: PBEsol (330 eV, lengths × 0.9932) and RPBE (330 eV, lengths × 1.008). Lengths, charges and moments are r²SCAN's. A route is a chain of hops that carries W on without end, at least partly along the named direction, and its migration barrier is its highest point over that defect's lowest form. A guest and its vacancy or extra atom travel together, within about half the cell's width, so routes on which they part are left out. Each activation energy counts from the lowest state in its own cell, so where the boundary binds the mover it can have a higher one than the crystal and still carry more. An activation energy adds the cost of forming that defect from the lowest state of W in the same cell, with the host's atoms taken from or given to the perfect crystal.", "known_errors": "In random cases without a gap, a second search, twice as hard and on another potential, changed the easiest direction's value by 0.03 eV on average (2% of the mean value), and by over 0.1 eV in 4 of 32, and the other direction's by 0.02 eV on average (1% of the mean value), and by over 0.1 eV in 3 of 32. In tests, mostly of metals' grain boundaries, a new search in a cell of about twice the area changed the easiest direction's value by 0.15 eV on average (8% of the mean value), and by over 0.1 eV in 7 of 12, and the other direction's by 0.13 eV on average (6% of the mean value), and by over 0.1 eV in 3 of 11. One ordered boundary or interface at 0 K isn't a real one, which is more disordered and has many routes.", "lab_check": "This sort missed its lab check, of activation energies in metals. Differences between guests in one metal were off by 0.41 eV, or 148% of their measured size. Differences between metals' self-diffusion were off by 0.50 eV, or 54% of their measured size. Most guests' measurements are of the triple product, which includes segregation, and were compared with the route's top over the guest in the perfect crystal. The median of three of our higher-energy boundaries stood for a polycrystal. Each was taken in its easiest direction, though a real polycrystal needs the harder ones too.", "clean_boundary": {"method": "r²SCAN", "crystal": "bcc", "sigma": 5, "disorientation_deg": 36.87, "energy_J_m2": 1.835, "excess_volume_A": 0.24, "work_of_separation_J_m2": 4.91, "roomiest_hole_radius_A": 2.19, "roomiest_hole_radius_in_the_bulk_A": 1.76, "repeat_in_coincidence_cells": 1, "found_by": "A search of 1,734 trials on interatomic potentials, ranked by the learned PET-MAD, varied the grains' slide, the boundary's number of atoms and its repeat, at the crystal's composition. r²SCAN relaxed the lowest candidates, and this is the lowest of those that ended soundly, or the simplest that ties with it."}, "doubts": ["Some of these results are doubtful; see the notes after them."], "in_the_perfect_crystal": [{"defect": "W on a site", "searched": {"PET-MAD": {"starts": 5, "forms": 1}, "r²SCAN": {"forms": 1}}, "forms": [{"form": "A", "W": {"neighbours_A": {"Mo": [2.73, 2.73, 2.73, 2.73, 2.73, 2.73, 2.73, 2.73, 3.15, 3.15, 3.15, 3.15, 3.15, 3.15]}, "next_atom_beyond_those_A": 4.46, "Voronoi_volume_A3": 15.7, "from_the_nearest_Mo_site_A": 0.0, "Bader_charge_e": -0.18}, "over_the_lowest_form_eV": {"r²SCAN": 0.0}}], "lowest_form_over_the_lowest_state_of_W_here_eV": {"r²SCAN": 0.0, "PBEsol": 0.0, "RPBE": 0.0}}, {"defect": "W in place of Mo, with one Mo vacancy", "searched": {"PET-MAD": {"starts": 25, "forms": 6, "paths": 16}, "r²SCAN": {"forms": 6, "paths": 1}}, "forms": [{"form": "A", "W": {"neighbours_A": {"Mo": [2.71, 2.71, 2.71, 2.71, 2.75, 2.75, 2.75, 2.75, 3.14, 3.14, 3.14, 3.14, 3.18]}, "next_atom_beyond_those_A": 4.41, "Voronoi_volume_A3": 15.9, "from_the_nearest_Mo_site_A": 0.03, "Bader_charge_e": -0.25}, "emptiest_Mo_site_before_it_was_emptied": {"neighbours_A": {"Mo": [2.73, 2.73, 2.73, 2.73, 2.73, 2.73, 2.73, 2.73, 3.15, 3.15, 3.15, 3.15, 3.15, 3.15]}, "next_atom_beyond_those_A": 4.46, "Voronoi_volume_A3": 15.6}, "nearest_atom_to_that_site_now_A": 2.71, "W_to_that_A": 3.12, "over_the_lowest_form_eV": {"r²SCAN": 0.0}}, {"form": "B", "W": {"neighbours_A": {"Mo": [2.7, 2.71, 2.71, 2.73, 2.73, 2.73, 2.73, 3.12, 3.13, 3.13, 3.16, 3.16, 3.16]}, "next_atom_beyond_those_A": 4.43, "Voronoi_volume_A3": 17.1, "from_the_nearest_Mo_site_A": 0.02, "Bader_charge_e": -0.12}, "emptiest_Mo_site_before_it_was_emptied": {"neighbours_A": {"Mo": [2.73, 2.73, 2.73, 2.73, 2.73, 2.73, 2.73, 2.73, 3.15, 3.15, 3.15, 3.15, 3.15, 3.15]}, "next_atom_beyond_those_A": 4.46, "Voronoi_volume_A3": 15.6}, "nearest_atom_to_that_site_now_A": 2.7, "W_to_that_A": 2.71, "over_the_lowest_form_eV": {"r²SCAN": 0.05}}], "lowest_form_over_the_lowest_state_of_W_here_eV": {"r²SCAN": 3.06, "PBEsol": 2.97, "RPBE": 2.76}, "main_hops": [{"hop": 1, "between_forms": ["B", "B"], "atoms_that_move_A": [["W", 2.69]], "W_at_the_top": {"neighbours_A": {"Mo": [2.67, 2.67, 2.67, 2.67, 2.67, 2.67]}, "next_atom_beyond_those_A": 3.37, "Voronoi_volume_A3": 19.4, "Bader_charge_e": -0.01}, "top_over_its_two_ends_eV": {"r²SCAN": [1.6, 1.6]}, "top_over_the_lowest_form_eV": {"r²SCAN": 1.65}}], "lowest_route_in_any_direction": {"hops_in_a_repeat": 5, "repeat_A": 2.74, "highest_hop": 1, "migration_barrier_eV": {"r²SCAN": 1.65, "PBEsol": 1.5, "RPBE": 1.45}}}, {"defect": "W as an interstitial, or on a site beside an interstitial Mo atom", "not_calculated": "The learned potential put this defect's forms, and any routes that it found, over 1 eV above another's."}], "at_the_boundary": [{"defect": "W on a site", "searched": {"PET-MAD": {"starts": 21, "forms": 5}, "r²SCAN": {"forms": 5}}, "forms": [{"form": "A", "W": {"height_A": 4.11, "neighbours_A": {"Mo": [2.72, 2.72, 2.72, 2.73, 2.73, 2.74, 2.75, 2.75, 3.09, 3.14, 3.15, 3.15, 3.15, 3.15]}, "next_atom_beyond_those_A": 4.35, "Voronoi_volume_A3": 15.6, "from_the_nearest_Mo_site_A": 0.01, "Bader_charge_e": -0.16}, "over_the_lowest_form_eV": {"r²SCAN": 0.0}}, {"form": "B", "W": {"height_A": 3.11, "neighbours_A": {"Mo": [2.64, 2.7, 2.72, 2.73, 2.73, 2.73, 2.74, 2.75, 3.14, 3.15, 3.15, 3.15, 3.17, 3.29]}, "next_atom_beyond_those_A": 4.32, "Voronoi_volume_A3": 15.6, "from_the_nearest_Mo_site_A": 0.01, "Bader_charge_e": -0.16}, "over_the_lowest_form_eV": {"r²SCAN": 0.02}}, {"form": "C", "W": {"height_A": 2.12, "neighbours_A": {"Mo": [2.64, 2.66, 2.7, 2.73, 2.73, 2.75, 2.76, 2.97, 3.12, 3.14, 3.15, 3.15, 3.17]}, "next_atom_beyond_those_A": 3.96, "Voronoi_volume_A3": 16.1, "from_the_nearest_Mo_site_A": 0.01, "Bader_charge_e": -0.21}, "over_the_lowest_form_eV": {"r²SCAN": 0.07}}], "lowest_form_over_the_lowest_state_of_W_here_eV": {"r²SCAN": 0.0, "PBEsol": 0.0, "RPBE": 0.0}}, {"defect": "W in place of Mo, with one Mo vacancy", "searched": {"PET-MAD": {"starts": 167, "forms": 172, "paths": 551}, "r²SCAN": {"forms": 44, "paths": 20, "further_tops_looked_at": 6}}, "forms": [{"form": "A", "W": {"height_A": 4.04, "neighbours_A": {"Mo": [2.69, 2.7, 2.71, 2.72, 2.74, 2.75, 2.75, 2.75, 3.13, 3.14, 3.14, 3.14, 3.19]}, "next_atom_beyond_those_A": 4.29, "Voronoi_volume_A3": 15.9, "from_the_nearest_Mo_site_A": 0.08, "Bader_charge_e": -0.22}, "emptiest_Mo_site_before_it_was_emptied": {"height_A": 1.19, "neighbours_A": {"Mo": [2.53, 2.63, 2.63, 2.64, 2.73, 2.77, 3.09, 3.09, 3.12, 3.15, 3.15, 3.2, 3.32]}, "next_atom_beyond_those_A": 3.95, "Voronoi_volume_A3": 16.4}, "nearest_atom_to_that_site_now_A": 2.22, "W_to_that_A": 3.01, "over_the_lowest_form_eV": {"r²SCAN": 0.0}}, {"form": "B", "W": {"height_A": 3.06, "neighbours_A": {"Mo": [2.63, 2.69, 2.7, 2.72, 2.74, 2.75, 2.76, 2.83, 3.11, 3.15, 3.15, 3.16, 3.17, 3.21]}, "next_atom_beyond_those_A": 4.31, "Voronoi_volume_A3": 15.6, "from_the_nearest_Mo_site_A": 0.06, "Bader_charge_e": -0.14}, "emptiest_Mo_site_before_it_was_emptied": {"height_A": 1.19, "neighbours_A": {"Mo": [2.53, 2.63, 2.63, 2.64, 2.73, 2.77, 3.09, 3.09, 3.12, 3.15, 3.15, 3.2, 3.32]}, "next_atom_beyond_those_A": 3.95, "Voronoi_volume_A3": 16.4}, "nearest_atom_to_that_site_now_A": 2.24, "W_to_that_A": 4.45, "over_the_lowest_form_eV": {"r²SCAN": 0.03}}, {"form": "C", "W": {"height_A": 2.07, "neighbours_A": {"Mo": [2.65, 2.66, 2.72, 2.73, 2.74, 2.75, 2.78, 2.9, 3.13, 3.13, 3.14, 3.15, 3.16]}, "next_atom_beyond_those_A": 4.12, "Voronoi_volume_A3": 16.0, "from_the_nearest_Mo_site_A": 0.06, "Bader_charge_e": -0.22}, "emptiest_Mo_site_before_it_was_emptied": {"height_A": 1.19, "neighbours_A": {"Mo": [2.53, 2.63, 2.63, 2.64, 2.73, 2.77, 3.09, 3.09, 3.12, 3.15, 3.15, 3.2, 3.32]}, "next_atom_beyond_those_A": 3.95, "Voronoi_volume_A3": 16.4}, "nearest_atom_to_that_site_now_A": 2.23, "W_to_that_A": 3.93, "over_the_lowest_form_eV": {"r²SCAN": 0.06}}, {"form": "D", "W": {"height_A": 0.0, "neighbours_A": {"Mo": [2.61, 2.65, 2.66, 2.81, 2.93, 3.01, 3.02, 3.12, 3.2, 3.21, 3.22, 3.27, 3.32]}, "next_atom_beyond_those_A": 4.24, "Voronoi_volume_A3": 18.6, "from_the_nearest_Mo_site_A": 0.14, "Bader_charge_e": -0.08}, "emptiest_Mo_site_before_it_was_emptied": {"height_A": 1.19, "neighbours_A": {"Mo": [2.53, 2.63, 2.63, 2.64, 2.73, 2.77, 3.09, 3.09, 3.12, 3.15, 3.15, 3.2, 3.32]}, "next_atom_beyond_those_A": 3.95, "Voronoi_volume_A3": 16.4}, "nearest_atom_to_that_site_now_A": 2.2, "W_to_that_A": 2.51, "over_the_lowest_form_eV": {"r²SCAN": 0.17}}, {"form": "E", "W": {"height_A": 2.05, "neighbours_A": {"Mo": [2.64, 2.7, 2.71, 2.75, 2.76, 2.78, 2.98, 3.01, 3.11, 3.17, 3.19, 3.22]}, "next_atom_beyond_those_A": 3.88, "Voronoi_volume_A3": 18.5, "from_the_nearest_Mo_site_A": 0.11, "Bader_charge_e": -0.16}, "emptiest_Mo_site_before_it_was_emptied": {"height_A": 0.0, "neighbours_A": {"Mo": [2.63, 2.63, 2.63, 2.63, 2.99, 2.99, 3.09, 3.09, 3.15, 3.15, 3.2, 3.2, 3.29, 3.29]}, "next_atom_beyond_those_A": 4.19, "Voronoi_volume_A3": 17.3}, "nearest_atom_to_that_site_now_A": 2.4, "W_to_that_A": 2.53, "over_the_lowest_form_eV": {"r²SCAN": 0.58}}, {"form": "F", "W": {"height_A": 1.1, "neighbours_A": {"Mo": [2.53, 2.6, 2.68, 2.79, 2.91, 2.94, 3.0, 3.06, 3.09, 3.18, 3.26, 3.28]}, "next_atom_beyond_those_A": 3.88, "Voronoi_volume_A3": 18.3, "from_the_nearest_Mo_site_A": 0.21, "Bader_charge_e": -0.13}, "emptiest_Mo_site_before_it_was_emptied": {"height_A": 0.0, "neighbours_A": {"Mo": [2.63, 2.63, 2.63, 2.63, 2.99, 2.99, 3.09, 3.09, 3.15, 3.15, 3.2, 3.2, 3.29, 3.29]}, "next_atom_beyond_those_A": 4.19, "Voronoi_volume_A3": 17.3}, "nearest_atom_to_that_site_now_A": 2.42, "W_to_that_A": 2.44, "over_the_lowest_form_eV": {"r²SCAN": 0.63}}, {"form": "G", "W": {"height_A": 0.1, "neighbours_A": {"Mo": [2.65, 2.66, 2.68, 2.91, 2.98, 3.04, 3.15, 3.18, 3.18, 3.19, 3.22, 3.23, 3.38]}, "next_atom_beyond_those_A": 3.81, "Voronoi_volume_A3": 19.7, "from_the_nearest_Mo_site_A": 0.15, "Bader_charge_e": -0.03}, "emptiest_Mo_site_before_it_was_emptied": {"height_A": 2.11, "neighbours_A": {"Mo": [2.63, 2.64, 2.7, 2.72, 2.73, 2.74, 2.77, 2.99, 3.12, 3.15, 3.15, 3.15, 3.17]}, "next_atom_beyond_those_A": 3.95, "Voronoi_volume_A3": 16.0}, "nearest_atom_to_that_site_now_A": 2.4, "W_to_that_A": 2.5, "over_the_lowest_form_eV": {"r²SCAN": 0.72}}], "lowest_form_over_the_lowest_state_of_W_here_eV": {"r²SCAN": 2.0, "PBEsol": 2.01, "RPBE": 1.84}, "main_hops": [{"hop": 1, "between_forms": ["one that isn't listed", "one that isn't listed"], "atoms_that_move_A": [["Mo", 2.32]], "Mo_at_the_top": {"height_A": 0.6, "neighbours_A": {"Mo": [2.47, 2.61, 2.64, 2.7, 2.93, 2.96]}, "next_atom_beyond_those_A": 3.26, "Voronoi_volume_A3": 20.2, "Bader_charge_e": 0.14}, "top_over_the_lowest_form_eV": {"r²SCAN": 1.52}}, {"hop": 2, "between_forms": ["one that isn't listed", "one that isn't listed"], "atoms_that_move_A": [["Mo", 2.75]], "Mo_at_the_top": {"height_A": 1.53, "neighbours_A": {"Mo": [2.54, 2.59, 2.66, 2.77, 2.77], "W": [2.71]}, "next_atom_beyond_those_A": 3.34, "Voronoi_volume_A3": 19.4, "Bader_charge_e": 0.06}, "top_over_the_lowest_form_eV": {"r²SCAN": 1.52}}, {"hop": 3, "between_forms": ["one that isn't listed", "G"], "atoms_that_move_A": [["Mo", 2.75]], "Mo_at_the_top": {"height_A": 1.51, "neighbours_A": {"Mo": [2.54, 2.66, 2.68, 2.75, 2.77], "W": [2.61]}, "next_atom_beyond_those_A": 3.39, "Voronoi_volume_A3": 19.4, "Bader_charge_e": 0.06}, "top_over_the_lowest_form_eV": {"r²SCAN": 1.54}}, {"hop": 4, "between_forms": ["G", "E"], "atoms_that_move_A": [["W", 2.4]], "W_at_the_top": {"height_A": 1.05, "neighbours_A": {"Mo": [2.59, 2.67, 2.77, 2.79, 2.98, 3.08, 3.09, 3.28]}, "next_atom_beyond_those_A": 3.3, "Voronoi_volume_A3": 20.5, "Bader_charge_e": -0.0}, "top_over_its_two_ends_eV": {"r²SCAN": [0.85, 1.0]}, "top_over_the_lowest_form_eV": {"r²SCAN": 1.57}}, {"hop": 5, "between_forms": ["D", "F"], "atoms_that_move_A": [["W", 2.32]], "W_at_the_top": {"height_A": 0.63, "neighbours_A": {"Mo": [2.5, 2.61, 2.66, 2.68, 2.91, 2.94]}, "next_atom_beyond_those_A": 3.23, "Voronoi_volume_A3": 20.2, "Bader_charge_e": 0.01}, "top_over_its_two_ends_eV": {"r²SCAN": [1.54, 1.09]}, "top_over_the_lowest_form_eV": {"r²SCAN": 1.72}}], "lowest_route_along_[001]": {"hops_in_a_repeat": 34, "repeat_A": {"[001]": 6.3, "[1-30]": 0.0}, "highest_hop": 4, "migration_barrier_eV": {"r²SCAN": 1.57, "PBEsol": 1.45, "RPBE": 1.42}}, "lowest_route_along_[1-30]": {"hops_in_a_repeat": 22, "repeat_A": {"[001]": 1.58, "[1-30]": 4.98}, "highest_hop": 5, "migration_barrier_eV": {"r²SCAN": 1.72, "PBEsol": 1.65, "RPBE": 1.58}}}, {"defect": "W as an interstitial, or on a site beside an interstitial Mo atom", "searched": {"PET-MAD": {"starts": 159, "forms": 60, "paths": 1478}, "r²SCAN": {"forms": 31, "paths": 13, "further_tops_looked_at": 10}}, "forms": [{"form": "A", "W": {"height_A": 3.17, "neighbours_A": {"Mo": [2.66, 2.67, 2.68, 2.7, 2.74, 2.77, 2.8, 2.83, 3.1, 3.12, 3.14, 3.15, 3.16, 3.2]}, "next_atom_beyond_those_A": 4.11, "Voronoi_volume_A3": 15.6, "from_the_nearest_Mo_site_A": 0.23, "Bader_charge_e": -0.14}, "Mo_atom_farthest_off_a_site": {"height_A": 0.01, "neighbours_A": {"Mo": [2.44, 2.44, 2.51, 2.52, 2.8, 2.8, 2.89, 2.9]}, "next_atom_beyond_those_A": 3.45, "Voronoi_volume_A3": 15.8, "from_the_nearest_Mo_site_A": 1.63}, "W_to_that_A": 4.11, "host_atoms_well_off_their_sites": 3, "over_the_lowest_form_eV": {"r²SCAN": 0.0}}, {"form": "B", "W": {"height_A": 2.17, "neighbours_A": {"Mo": [2.6, 2.64, 2.7, 2.71, 2.72, 2.75, 2.78, 3.09, 3.1, 3.11, 3.13, 3.14, 3.21]}, "next_atom_beyond_those_A": 3.99, "Voronoi_volume_A3": 16.0, "from_the_nearest_Mo_site_A": 0.13, "Bader_charge_e": -0.2}, "Mo_atom_farthest_off_a_site": {"height_A": 0.01, "neighbours_A": {"Mo": [2.43, 2.43, 2.51, 2.51, 2.83, 2.84, 2.85, 2.86]}, "next_atom_beyond_those_A": 3.4, "Voronoi_volume_A3": 15.7, "from_the_nearest_Mo_site_A": 1.64}, "W_to_that_A": 5.42, "host_atoms_well_off_their_sites": 3, "over_the_lowest_form_eV": {"r²SCAN": 0.06}}, {"form": "C", "W": {"height_A": 4.19, "neighbours_A": {"Mo": [2.56, 2.66, 2.71, 2.73, 2.73, 2.76, 2.76, 2.77, 3.11, 3.12, 3.13, 3.14, 3.18, 3.2]}, "next_atom_beyond_those_A": 4.37, "Voronoi_volume_A3": 15.4, "from_the_nearest_Mo_site_A": 0.21, "Bader_charge_e": -0.14}, "Mo_atom_farthest_off_a_site": {"height_A": 0.25, "neighbours_A": {"Mo": [2.42, 2.46, 2.5, 2.6, 2.7, 2.75, 2.91, 3.04]}, "next_atom_beyond_those_A": 3.21, "Voronoi_volume_A3": 15.4, "from_the_nearest_Mo_site_A": 1.26}, "W_to_that_A": 6.29, "host_atoms_well_off_their_sites": 2, "over_the_lowest_form_eV": {"r²SCAN": 0.09}}, {"form": "D", "W": {"height_A": 0.0, "neighbours_A": {"Mo": [2.47, 2.47, 2.53, 2.53, 2.77, 2.77, 2.9, 2.91]}, "next_atom_beyond_those_A": 3.44, "Voronoi_volume_A3": 15.9, "from_the_nearest_Mo_site_A": 1.62, "Bader_charge_e": -0.1}, "host_atoms_well_off_their_sites": 2, "over_the_lowest_form_eV": {"r²SCAN": 0.32}}, {"form": "E", "W": {"height_A": 0.59, "neighbours_A": {"Mo": [2.49, 2.5, 2.58, 2.61, 2.7, 2.77, 2.81, 2.9, 2.93, 3.09]}, "next_atom_beyond_those_A": 3.66, "Voronoi_volume_A3": 15.3, "from_the_nearest_Mo_site_A": 1.29, "Bader_charge_e": -0.27}, "Mo_atom_farthest_off_a_site": {"height_A": 0.98, "neighbours_A": {"Mo": [2.46, 2.5, 2.52, 2.63, 2.73, 2.96], "W": [2.49]}, "next_atom_beyond_those_A": 3.29, "Voronoi_volume_A3": 15.8, "from_the_nearest_Mo_site_A": 1.35}, "W_to_that_A": 2.49, "host_atoms_well_off_their_sites": 1, "over_the_lowest_form_eV": {"r²SCAN": 0.73}}, {"form": "F", "W": {"height_A": 1.43, "neighbours_A": {"Mo": [2.44, 2.5, 2.64, 2.67, 2.69, 2.82, 2.88, 2.95, 2.96, 2.98, 2.99]}, "next_atom_beyond_those_A": 3.39, "Voronoi_volume_A3": 15.1, "from_the_nearest_Mo_site_A": 0.43, "Bader_charge_e": -0.21}, "Mo_atom_farthest_off_a_site": {"height_A": 0.25, "neighbours_A": {"Mo": [2.33, 2.47, 2.56, 2.59, 2.72, 2.77, 2.79, 2.88], "W": [2.44]}, "next_atom_beyond_those_A": 3.29, "Voronoi_volume_A3": 13.8, "from_the_nearest_Mo_site_A": 1.66}, "W_to_that_A": 2.44, "host_atoms_well_off_their_sites": 1, "over_the_lowest_form_eV": {"r²SCAN": 0.8}}, {"form": "G", "W": {"height_A": 1.45, "neighbours_A": {"Mo": [2.38, 2.42, 2.64, 2.69, 2.75, 2.75, 2.89, 2.9, 2.98, 2.99, 3.11]}, "next_atom_beyond_those_A": 3.44, "Voronoi_volume_A3": 15.1, "from_the_nearest_Mo_site_A": 0.65, "Bader_charge_e": -0.24}, "Mo_atom_farthest_off_a_site": {"height_A": 0.18, "neighbours_A": {"Mo": [2.38, 2.49, 2.54, 2.62, 2.7, 2.75, 2.79, 2.87], "W": [2.38]}, "next_atom_beyond_those_A": 3.36, "Voronoi_volume_A3": 13.8, "from_the_nearest_Mo_site_A": 1.75}, "W_to_that_A": 2.38, "host_atoms_well_off_their_sites": 1, "over_the_lowest_form_eV": {"r²SCAN": 0.87}}, {"form": "H", "W": {"height_A": 0.98, "neighbours_A": {"Mo": [2.48, 2.49, 2.51, 2.52, 2.63, 2.72, 2.94]}, "next_atom_beyond_those_A": 3.28, "Voronoi_volume_A3": 15.9, "from_the_nearest_Mo_site_A": 1.34, "Bader_charge_e": -0.19}, "host_atoms_well_off_their_sites": 1, "over_the_lowest_form_eV": {"r²SCAN": 0.88}}], "lowest_form_over_the_lowest_state_of_W_here_eV": {"r²SCAN": 2.15, "PBEsol": 2.0, "RPBE": 1.97}, "main_hops": [{"hop": 1, "between_forms": ["one that isn't listed", "one that isn't listed"], "atoms_that_move_A": [["W", 1.11], ["Mo", 0.87]], "W_at_the_top": {"height_A": 0.82, "neighbours_A": {"Mo": [2.48, 2.51, 2.52, 2.56, 2.64, 2.65]}, "next_atom_beyond_those_A": 2.99, "Voronoi_volume_A3": 15.7, "Bader_charge_e": -0.19}, "top_over_the_lowest_form_eV": {"r²SCAN": 0.93}}, {"hop": 2, "between_forms": ["H", "F"], "atoms_that_move_A": [["W", 1.08], ["Mo", 0.92]], "W_at_the_top": {"height_A": 1.24, "neighbours_A": {"Mo": [2.47, 2.49, 2.59, 2.62, 2.67, 2.91, 2.93, 2.95]}, "next_atom_beyond_those_A": 3.13, "Voronoi_volume_A3": 15.8, "Bader_charge_e": -0.18}, "top_over_its_two_ends_eV": {"r²SCAN": [0.1, 0.18]}, "top_over_the_lowest_form_eV": {"r²SCAN": 0.98}}, {"hop": 3, "between_forms": ["one that isn't listed", "G"], "atoms_that_move_A": [["W", 0.87]], "W_at_the_top": {"height_A": 1.25, "neighbours_A": {"Mo": [2.46, 2.48, 2.59, 2.62, 2.67, 2.9, 2.92, 2.95]}, "next_atom_beyond_those_A": 3.16, "Voronoi_volume_A3": 15.8, "Bader_charge_e": -0.18}, "top_over_the_lowest_form_eV": {"r²SCAN": 0.98}}, {"hop": 4, "between_forms": ["H", "G"], "atoms_that_move_A": [["W", 0.87]], "W_at_the_top": {"height_A": 1.24, "neighbours_A": {"Mo": [2.46, 2.48, 2.59, 2.61, 2.67, 2.89, 2.92, 2.96]}, "next_atom_beyond_those_A": 3.17, "Voronoi_volume_A3": 15.9, "Bader_charge_e": -0.18}, "top_over_its_two_ends_eV": {"r²SCAN": [0.1, 0.11]}, "top_over_the_lowest_form_eV": {"r²SCAN": 0.98}}, {"hop": 5, "between_forms": ["E", "D"], "atoms_that_move_A": [["W", 2.15], ["Mo", 1.5], ["Mo", 1.08], ["Mo", 0.85], ["Mo", 0.83]], "W_at_the_top": {"height_A": 0.14, "neighbours_A": {"Mo": [2.44, 2.45, 2.54, 2.57, 2.58, 2.59, 2.65, 2.83]}, "next_atom_beyond_those_A": 3.28, "Voronoi_volume_A3": 14.4, "Bader_charge_e": -0.37}, "top_over_its_two_ends_eV": {"r²SCAN": [0.65, 1.07]}, "top_over_the_lowest_form_eV": {"r²SCAN": 1.38}}], "lowest_route_along_[001]": {"hops_in_a_repeat": 10, "repeat_A": {"[001]": 3.15, "[1-30]": 0.0}, "highest_hop": 4, "migration_barrier_eV": {"r²SCAN": 0.98, "PBEsol": 0.85, "RPBE": 0.84}}, "lowest_route_along_[1-30]": {"hops_in_a_repeat": 8, "repeat_A": {"[001]": 1.58, "[1-30]": 4.98}, "highest_hop": 5, "migration_barrier_eV": {"r²SCAN": 1.38, "PBEsol": 1.38, "RPBE": 1.26}}}], "result": {"in the perfect crystal": {"carried_in_r²SCAN_by": "W in place of Mo, with one Mo vacancy", "activation_energy_eV": {"r²SCAN": 4.71, "PBEsol": 4.47, "RPBE": 4.21}}, "along [001]": {"carried_in_r²SCAN_by": "W as an interstitial, or on a site beside an interstitial Mo atom", "activation_energy_eV": {"r²SCAN": 3.13, "PBEsol": 2.85, "RPBE": 2.81}}, "along [1-30]": {"carried_in_r²SCAN_by": "W as an interstitial, or on a site beside an interstitial Mo atom", "activation_energy_eV": {"r²SCAN": 3.53, "PBEsol": 3.39, "RPBE": 3.24}}, "segregation_energy_eV_negative_if_bound": {"r²SCAN": 0.0, "PBEsol": 0.0, "RPBE": 0.0}, "easiest_top_over_the_lowest_state_in_the_perfect_crystal_eV": {"r²SCAN": 3.13, "PBEsol": 2.86, "RPBE": 2.81}, "easiest_direction_less_the_perfect_crystal_eV": {"r²SCAN": -1.58, "PBEsol": -1.62, "RPBE": -1.4}, "agreement": "The methods agree on the sign. In r²SCAN, PBEsol and RPBE the activation energy is lower along the boundary. They span 0.22 eV, or 14% of the largest.", "with_the_segregation_energy_counted": {"about": "That difference plus the segregation energy is the change in the activation energy of the flux of W, while it's dilute and in equilibrium with the perfect crystal. A strongly bound one soon fills its sites, and then gains less.", "easiest_direction_less_the_perfect_crystal_eV": {"r²SCAN": -1.58, "PBEsol": -1.61, "RPBE": -1.4}, "agreement": "The methods agree on the sign. In r²SCAN, PBEsol and RPBE that flux has a lower activation energy along the boundary. They span 0.21 eV, or 13% of the largest."}, "log10_rates": {"about": "The common logarithm of (kT/h) exp(−E/kT), per second, with that activation energy as E. The prefactor is assumed, and entropies and correlation are left out, so it may be off by a few powers of ten.", "at_100_C": {"easiest direction": {"r²SCAN": -29.4, "PBEsol": -25.6, "RPBE": -25.1, "spread": 4.3}, "perfect crystal": {"r²SCAN": -50.7, "PBEsol": -47.5, "RPBE": -44.0, "spread": 6.7}}, "at_400_C": {"easiest direction": {"r²SCAN": -10.3, "PBEsol": -8.2, "RPBE": -7.9, "spread": 2.4}, "perfect crystal": {"r²SCAN": -22.1, "PBEsol": -20.3, "RPBE": -18.4, "spread": 3.7}}}}, "structures": {"of": "W as an interstitial, or on a site beside an interstitial Mo atom, at the boundary, relaxed in r²SCAN", "cell_A": [[7.8769, 4.9818, 0.0], [-7.8769, 4.9818, 0.0], [0.0, 0.0, 26.3914]], "boundary_at_z_A": 13.2, "symbols": "Mo Mo Mo Mo Mo Mo Mo Mo Mo Mo Mo Mo Mo Mo Mo Mo Mo Mo Mo Mo Mo Mo Mo Mo Mo Mo Mo Mo Mo Mo Mo Mo Mo Mo Mo Mo Mo Mo Mo Mo Mo Mo Mo Mo Mo Mo Mo Mo Mo Mo Mo Mo Mo Mo Mo Mo Mo Mo Mo Mo Mo Mo Mo Mo Mo Mo Mo Mo Mo Mo Mo Mo Mo Mo Mo Mo Mo Mo Mo Mo Mo Mo Mo Mo Mo Mo Mo Mo Mo Mo Mo Mo Mo Mo Mo Mo Mo Mo Mo Mo Mo Mo Mo Mo Mo Mo Mo Mo Mo Mo Mo Mo Mo Mo Mo Mo Mo Mo Mo Mo Mo Mo Mo Mo Mo Mo Mo Mo Mo Mo W", "lowest_form_A": [[-3.15, 9.43, 0.0], [-3.57, 6.48, 1.19], [-2.73, 6.48, 25.2], [0.0, 9.43, 0.0], [-0.42, 6.48, 1.19], [0.42, 6.48, 25.2], [1.58, 4.44, 0.0], [1.15, 1.5, 1.19], [2.0, 1.5, 25.2], [3.15, 9.43, 0.0], [2.73, 6.48, 1.19], [3.57, 6.48, 25.2], [6.3, 9.43, 0.0], [5.88, 6.48, 1.19], [6.72, 6.48, 25.2], [-1.92, 8.48, 2.1], [-1.96, 5.47, 3.09], [-3.55, 7.48, 4.09], [-1.99, 9.46, 5.07], [-2.01, 6.47, 6.06], [-3.61, 8.48, 7.07], [-3.62, 5.48, 8.05], [-2.08, 7.48, 9.02], [-0.5, 9.49, 10.05], [-3.64, 6.49, 11.03], [-2.2, 8.55, 12.01], [-1.85, 5.55, 13.1], [-0.93, 8.35, 14.33], [-2.7, 6.46, 15.37], [-2.59, 9.44, 16.36], [-1.09, 7.47, 17.36], [-2.68, 5.48, 18.34], [-2.69, 8.47, 19.33], [-1.14, 6.48, 20.33], [-1.16, 9.46, 21.33], [-2.75, 7.48, 22.3], [-4.34, 5.47, 23.3], [-1.23, 8.48, 24.3], [1.23, 8.48, 2.1], [1.19, 5.47, 3.09], [-0.4, 7.48, 4.09], [1.16, 9.47, 5.07], [1.14, 6.47, 6.05], [-0.46, 8.48, 7.05], [-0.48, 5.48, 8.02], [1.07, 7.48, 8.98], [2.69, 9.48, 10.02], [-0.58, 6.54, 10.9], [1.14, 8.48, 11.96], [0.75, 5.78, 12.88], [2.12, 8.39, 14.39], [0.52, 6.41, 15.38], [0.51, 9.45, 16.34], [3.74, 6.47, 15.59], [0.47, 5.47, 18.34], [0.46, 8.47, 19.33], [2.01, 6.47, 20.34], [1.99, 9.46, 21.32], [0.4, 7.48, 22.3], [-1.19, 5.47, 23.3], [1.92, 8.48, 24.3], [2.8, 3.5, 2.1], [2.77, 0.49, 3.09], [1.18, 2.5, 4.09], [2.74, 4.48, 5.06], [2.72, 1.49, 6.06], [1.12, 3.48, 7.06], [1.11, 0.5, 8.06], [2.66, 2.49, 9.04], [4.18, 4.47, 10.06], [1.13, 1.48, 11.03], [2.46, 3.51, 12.06], [3.16, 0.55, 13.2], [3.85, 3.5, 14.34], [2.07, 1.51, 15.36], [2.12, 4.48, 16.33], [3.64, 2.49, 17.35], [2.05, 0.5, 18.34], [2.04, 3.5, 19.33], [3.58, 1.49, 20.33], [3.57, 4.48, 21.33], [1.98, 2.5, 22.3], [0.38, 0.49, 23.3], [3.5, 3.49, 24.3], [4.38, 8.48, 2.1], [4.34, 5.47, 3.09], [2.75, 7.48, 4.09], [4.31, 9.47, 5.07], [4.3, 6.47, 6.05], [2.7, 8.48, 7.05], [2.68, 5.46, 8.01], [4.25, 7.48, 8.99], [5.8, 9.45, 10.05], [2.57, 6.47, 10.81], [4.19, 8.39, 12.0], [5.57, 5.79, 13.51], [5.17, 8.48, 14.44], [3.15, 5.97, 13.2], [3.62, 9.48, 16.37], [5.23, 7.49, 17.41], [3.63, 5.46, 18.39], [3.6, 8.48, 19.34], [5.16, 6.47, 20.34], [5.14, 9.47, 21.32], [3.55, 7.48, 22.3], [1.96, 5.47, 23.3], [5.07, 8.48, 24.3], [7.53, 8.48, 2.1], [7.49, 5.47, 3.09], [5.9, 7.48, 4.09], [7.46, 9.46, 5.07], [7.44, 6.48, 6.06], [5.84, 8.46, 7.06], [5.83, 5.47, 8.05], [7.39, 7.46, 9.03], [2.05, 7.48, 17.4], [5.79, 6.41, 11.0], [7.24, 8.36, 12.05], [8.16, 5.55, 13.29], [8.51, 8.54, 14.39], [6.89, 6.54, 15.5], [6.8, 9.49, 16.34], [8.38, 7.48, 17.37], [6.78, 5.47, 18.37], [6.76, 8.48, 19.34], [8.31, 6.47, 20.34], [8.29, 9.46, 21.32], [6.7, 7.48, 22.3], [5.11, 5.47, 23.3], [8.22, 8.48, 24.3], [8.9, 9.44, 10.03]], "top_of_the_easiest_route_A": [[-3.15, 9.43, 0.0], [-3.57, 6.48, 1.19], [-2.73, 6.48, 25.2], [0.0, 9.43, 0.0], [-0.42, 6.48, 1.19], [0.42, 6.48, 25.2], [1.58, 4.44, 0.0], [1.15, 1.5, 1.19], [2.0, 1.5, 25.2], [3.15, 9.43, 0.0], [2.73, 6.48, 1.19], [3.57, 6.48, 25.2], [6.3, 9.43, 0.0], [5.88, 6.48, 1.19], [6.72, 6.48, 25.2], [-1.88, 8.46, 2.09], [-1.89, 5.43, 3.09], [-3.44, 7.42, 4.08], [-1.85, 9.39, 5.06], [-1.84, 6.38, 6.06], [-3.41, 8.36, 7.01], [-3.4, 5.37, 8.04], [-1.77, 7.3, 9.02], [-0.2, 9.33, 9.96], [-3.3, 6.27, 11.03], [-1.69, 8.41, 11.9], [-1.57, 5.85, 13.31], [-1.32, 8.6, 14.4], [-2.97, 6.66, 15.38], [-2.91, 9.63, 16.37], [-1.34, 7.61, 17.37], [-2.91, 5.62, 18.36], [-2.89, 8.58, 19.34], [-1.31, 6.57, 20.34], [-1.3, 9.54, 21.32], [-2.86, 7.54, 22.31], [-4.42, 5.51, 23.3], [-1.28, 8.5, 24.3], [1.27, 8.46, 2.09], [1.26, 5.43, 3.09], [-0.29, 7.42, 4.09], [1.3, 9.39, 5.07], [1.31, 6.38, 6.07], [-0.25, 8.36, 7.04], [-0.24, 5.35, 8.07], [1.33, 7.33, 9.05], [2.91, 9.31, 10.04], [-0.18, 6.24, 11.06], [1.18, 8.38, 12.01], [1.73, 5.8, 13.27], [1.88, 8.63, 14.44], [0.23, 6.67, 15.36], [0.22, 9.63, 16.36], [1.82, 7.6, 17.36], [0.25, 5.62, 18.36], [0.26, 8.58, 19.34], [1.84, 6.57, 20.34], [1.85, 9.54, 21.33], [0.29, 7.54, 22.3], [-1.27, 5.51, 23.3], [1.87, 8.5, 24.3], [2.85, 3.47, 2.09], [2.84, 0.45, 3.09], [1.28, 2.44, 4.1], [2.87, 4.41, 5.07], [2.88, 1.4, 6.07], [1.31, 3.39, 7.08], [1.34, 0.38, 8.03], [2.95, 2.37, 9.04], [4.58, 4.37, 9.82], [1.44, 1.3, 10.93], [1.37, 2.91, 12.79], [3.18, 0.71, 13.24], [3.33, 3.67, 14.53], [1.77, 1.62, 15.41], [1.81, 4.66, 16.41], [3.39, 2.62, 17.39], [1.82, 0.62, 18.36], [1.83, 3.6, 19.34], [3.41, 1.58, 20.35], [3.43, 4.56, 21.32], [1.86, 2.56, 22.31], [0.31, 0.53, 23.3], [3.44, 3.52, 24.3], [4.42, 8.46, 2.09], [4.41, 5.43, 3.08], [2.86, 7.42, 4.09], [4.45, 9.39, 5.07], [4.46, 6.39, 6.05], [2.89, 8.37, 7.06], [2.88, 5.37, 8.02], [4.46, 7.36, 9.03], [6.02, 9.31, 10.05], [2.92, 6.26, 10.98], [4.11, 8.19, 12.17], [4.9, 5.76, 13.32], [4.97, 8.7, 14.48], [3.39, 6.64, 15.35], [3.37, 9.63, 16.38], [4.96, 7.6, 17.38], [3.41, 5.61, 18.35], [3.41, 8.58, 19.34], [4.99, 6.57, 20.34], [5.0, 9.54, 21.33], [3.44, 7.54, 22.3], [1.88, 5.51, 23.3], [5.02, 8.5, 24.3], [7.58, 8.46, 2.1], [7.57, 5.43, 3.09], [6.01, 7.42, 4.09], [7.6, 9.39, 5.08], [7.62, 6.4, 6.06], [6.04, 8.37, 7.07], [6.08, 5.38, 7.99], [7.64, 7.36, 9.08], [9.24, 9.28, 10.13], [6.04, 6.27, 10.96], [6.81, 8.27, 12.3], [7.92, 5.6, 13.29], [7.99, 8.77, 14.64], [6.51, 6.63, 15.35], [6.5, 9.66, 16.43], [8.11, 7.6, 17.4], [6.55, 5.61, 18.34], [6.56, 8.58, 19.35], [8.14, 6.56, 20.35], [8.15, 9.54, 21.33], [6.59, 7.54, 22.31], [5.04, 5.51, 23.3], [8.17, 8.5, 24.3], [3.58, 3.59, 11.95]]}, "notes_on_the_results": {"doubts": ["For W as an interstitial, or on a site beside an interstitial Mo atom, at the boundary: at its highest point along [001] the two sides have sheared by 0.4 Å, which one defect couldn't do to a wide boundary, so that barrier may depend on the cell's width."]}, "run_times": ["search for forms and paths on the learned potential PET-MAD, 22 runs (127 to 131 atoms): 2 to 3,818 s each on 8 vCPUs (AMD EPYC, Intel Xeon).", "search for forms and paths on the learned potential PET-MAD, 2 runs (129 to 131 atoms): 1,475 to 3,884 s each on 16 vCPUs (AMD EPYC).", "r²SCAN relaxations of forms, paths and saddles in the DFT code, 126 runs (127 to 131 atoms): 32 to 8,289 s each on 8 vCPUs (AMD EPYC, AMD EPYC 9755, Intel Xeon, Intel Xeon 6975P-C).", "r²SCAN single point, with a search for lower electronic states, in the DFT code, 5 runs (128 to 130 atoms): 265 to 1,943 s each on 16 vCPUs (AMD EPYC, Intel Xeon, Intel Xeon 6975P-C).", "PBEsol stresses of the perfect crystal, for its lattice, in the DFT code (1 atoms): 5 s on 16 vCPUs (AMD EPYC).", "PBEsol single point, with a search for lower electronic states, in the DFT code, 15 runs (127 to 131 atoms): 20 to 30 s each on one H100.", "RPBE stresses of the perfect crystal, for its lattice, in the DFT code (1 atoms): 4 s on 16 vCPUs (AMD EPYC).", "RPBE single point, with a search for lower electronic states, in the DFT code, 15 runs (127 to 131 atoms): 16 to 35 s each on one H100.", "r²SCAN single point, with a search for lower electronic states, in the DFT code, 29 runs (127 to 131 atoms): 32 to 77 s each on one H100.", "PBEsol single point, with a search for lower electronic states, in the DFT code, 2 runs (128 to 130 atoms): 200 to 306 s each on 16 vCPUs (AMD EPYC).", "RPBE single point, with a search for lower electronic states, in the DFT code, 2 runs (128 to 130 atoms): 136 to 324 s each on 16 vCPUs (AMD EPYC)."]}